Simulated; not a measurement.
{"material": "Fm-3m HfO₂(110) on Fm-3m RbI(100)", "family": "junctions of semiconductors and insulators", "design": {"substrate": "RbI", "film": "HfO2 Fm-3m", "fit": 1}, "method": "One abrupt interface between two stoichiometric slabs in vacuum, at 0 K, with the film strained to the substrate. Indices are on the axes of each space group's standard setting. Each crystal was relaxed beforehand in r²SCAN+rVV10 in VASP. The learned potential PET-MAD ranked its faces and endings, and with D3 chose the arrangement, and but for magnetic metals and some other magnets set the film's thinning and inner displacements and each slab's far face, which DFT holds as they are. r²SCAN+rVV10 in our DFT code (PAW, 480 eV, dipole correction) relaxed up to 6 Å on each side of the interface, and the same atoms of each slab alone, for up to three pairs of endings. The values are those of the pair with the highest work of separation less the cost of its two cuts, which is the potential's less what the bare slabs gain in DFT. Band edges are those of the unstrained bulk crystals in HSE06, plus any spin–orbit shift from r²SCAN in VASP, lined up by the atoms' potentials in each slab's middle, and followed to the interface along any field there.", "check_against_measurements": {"summary": "The valence offsets were compared with published measurements on 103 pairs, whatever face was measured, and the conduction offsets on 40, many of them derived from measured gaps. They were 0.91 and 0.93 eV off (root mean square). Half of the valence offsets were within 0.38 eV, but 19 missed by over 1 eV, and the worst by 3.9 eV. Sorted afterwards, those with a face that is said to be made neutral by a partly filled plane, or with a warning of a field, did no better than predicting no change, and those with a gap of over 6 eV were about 1.2 eV off. The work and the dipole are unchecked. About a fifth of the library was added after this comparison: most of its magnets, ordered alloys and semimetals, every crystal of over 24 atoms, and those with Pr, Nd or a noble gas.", "properties": {"valence offset": {"bar": "missed, with a mean error in a change of 0.92 eV, against a bar of 0.35 and 1.76 for predicting no change", "least_change_taken_as_resolved": "0.95 eV"}, "conduction offset": {"bar": "missed, with a mean error in a change of 0.70 eV, against a bar of 0.35 and 1.42 for predicting no change", "least_change_taken_as_resolved": "0.95 eV"}}}, "known_limit": "Our DFT code often warns that a k-mesh, which is shifted off Γ, lacks the crystal's symmetry. For 107 bulk crystals with that warning, the HSE06 gaps were within 0.1 eV of VASP's. Its effect on the slabs is untested.", "warnings": ["Nothing tests how far the two crystals would react in time, or whether this interface could be grown. Other faces, endings or oxygen contents can give very different values."], "substrate": {"formula": "RbI", "space_group": "Fm-3m", "lattice_lengths_A": [7.315, 7.315, 7.315], "face": "(100)", "cells_in_the_ending": 1, "outer_planes_before_relaxing": "RbI, RbI at 3.7 Å", "on_the_relaxed_bare_face": "each element's outermost atom lies at a depth of 0.0 Å for I and 0.0 Å for Rb", "hse06_gap_eV": 4.61, "r2scan_rvv10_gap_without_spin_orbit_coupling_eV": 4.42, "spin_orbit_coupling_included": true, "bare_ionisation_energy_eV": 5.88, "bare_electron_affinity_eV": 1.27}, "film": {"formula": "HfO2", "space_group": "Fm-3m", "lattice_lengths_A": [5.038, 5.038, 5.038], "face": "(110)", "cells_in_the_ending": 1, "outer_planes_before_relaxing": "HfO₂, HfO₂ at 1.8 Å", "on_the_relaxed_bare_face": "each element's outermost atom lies at a depth of 0.0 Å for O and 0.4 Å for Hf", "note": "The lattice lengths are the unstrained crystal's, and the bare levels the strained film's.", "hse06_gap_eV": 5.43, "r2scan_rvv10_gap_without_spin_orbit_coupling_eV": 4.29, "spin_orbit_coupling_included": true, "bare_ionisation_energy_eV": 7.18, "bare_electron_affinity_eV": 1.74}, "fit": "3 cells of HfO₂(110) on 2 of RbI(100), with [001] along [011], in 53.5 Å² and 119 atoms; the film is strained by +2.7% and −3.2% in the plane and +1.0% along its normal", "values": {"valence_offset_eV": -1.03, "conduction_offset_eV": -0.2, "work_of_separation_J_per_m2": 0.64, "shortest_distance_across_A": 2.86, "interface_dipole_eV": 0.27, "alignment": "staggered (type II), with the lower conduction edge in HfO₂ and the higher valence edge in RbI"}, "standard_errors": {}, "definitions": {"valence_offset_eV": "The film's valence edge less the substrate's.", "conduction_offset_eV": "The film's conduction edge less the substrate's.", "work_of_separation_J_per_m2": "The energy to part the interface into two relaxed slabs, with the film still strained.", "shortest_distance_across_A": "The shortest distance between an atom of the substrate and one of the film.", "interface_dipole_eV": "How far joining raises the film's levels against the substrate's, from where a common vacuum level puts them."}, "search": ["the learned potential PET-MAD, with D3's dispersion, relaxed 32 placings, and has a work of separation of 0.68 J/m² for this one", "RbI ends, before relaxing and in one cell of its face, in RbI, RbI at 3.7 Å", "HfO₂ ends, before relaxing and in one cell of its face, in HfO₂, HfO₂ at 1.8 Å"], "other_endings": [], "bonding": "shortest distance across 2.86 Å (O–Rb, the film's atom first); contacts within 1.17 times their covalent radii and 0.7 Å of both atoms' shortest: O–Rb 11.2 per nm² at 2.86–3.20 Å, Hf–I 3.7 per nm² at 3.16–3.17 Å, Hf–Rb 3.7 per nm² at 3.77–3.82 Å", "structure": {"cell_A": [[5.173, 0.0, 0.0], [0.0, 10.345, 0.0], [0.0, 0.0, 50.4]], "symbols": "Rb I Rb I Rb I Rb I Rb I Rb I Rb I Rb I Rb I Rb I Hf O O Hf O O Hf O O Hf O O Hf O O Hf O O Hf O O Hf O O Hf O O Hf O O Hf O O Hf O O Hf O O Hf O O Hf O O Hf O O Hf O O Hf O O Hf O O Hf O O Hf O O Hf O O Hf O O Hf O O Hf O O Hf O O Hf O O Hf O O Hf O O Hf O O Hf O O Hf O O Hf O O", "substrate_atoms": 20, "positions_from_the_learned_potential_A": [[0.0, 0.0, 7.27], [2.59, 2.59, 7.25], [2.6, 2.6, 10.91], [5.17, 0.0, 10.92], [0.0, 0.0, 14.58], [2.59, 2.59, 14.58], [2.57, 2.57, 18.2], [5.16, 10.34, 18.2], [5.16, 0.0, 22.01], [2.59, 2.39, 21.75], [0.0, 5.18, 7.27], [2.59, 7.76, 7.25], [2.6, 7.77, 10.91], [5.17, 5.17, 10.92], [0.0, 5.17, 14.58], [2.59, 7.76, 14.58], [2.58, 7.75, 18.2], [5.16, 5.17, 18.36], [5.15, 5.17, 22.32], [2.59, 7.96, 21.75], [2.46, 5.18, 42.76], [3.76, 3.46, 43.06], [1.3, 3.46, 43.15], [5.1, 3.46, 41.51], [1.07, 5.18, 41.28], [3.7, 1.74, 41.15], [3.21, 1.74, 39.12], [4.7, 3.46, 39.37], [2.12, 3.46, 39.21], [0.6, 3.46, 37.45], [1.91, 1.74, 37.45], [4.46, 5.18, 37.45], [3.18, 1.74, 35.65], [4.49, 3.46, 35.65], [1.88, 3.46, 35.65], [0.6, 3.46, 33.86], [1.91, 1.74, 33.86], [4.46, 1.74, 33.86], [3.18, 1.74, 32.06], [4.49, 3.46, 32.06], [1.88, 3.46, 32.06], [0.6, 3.46, 30.26], [1.91, 1.74, 30.26], [4.46, 1.74, 30.26], [3.22, 1.72, 28.57], [4.72, 3.43, 28.36], [2.14, 3.45, 28.49], [5.16, 3.46, 26.26], [1.12, 1.73, 26.36], [3.73, 1.73, 26.52], [2.52, 1.77, 24.85], [3.84, 3.53, 24.69], [1.34, 3.54, 24.61], [2.46, 8.63, 42.76], [3.76, 6.91, 43.06], [1.3, 6.91, 43.15], [5.1, 6.91, 41.51], [1.07, 8.63, 41.28], [3.7, 5.18, 41.15], [3.21, 5.19, 39.12], [4.7, 6.91, 39.37], [2.12, 6.91, 39.21], [0.6, 6.91, 37.45], [1.91, 5.18, 37.45], [4.46, 8.63, 37.45], [3.18, 5.18, 35.65], [4.49, 6.91, 35.65], [1.88, 6.91, 35.65], [0.6, 6.91, 33.86], [1.91, 5.18, 33.86], [4.46, 5.18, 33.86], [3.18, 5.18, 32.06], [4.49, 6.91, 32.06], [1.88, 6.91, 32.06], [0.6, 6.91, 30.26], [1.91, 5.18, 30.26], [4.46, 5.18, 30.26], [3.2, 5.18, 28.6], [4.72, 6.94, 28.36], [2.14, 6.92, 28.49], [5.16, 6.91, 26.26], [1.13, 5.18, 26.56], [3.78, 5.19, 26.63], [2.52, 5.19, 25.07], [3.84, 6.84, 24.69], [1.34, 6.83, 24.61], [2.46, 1.74, 42.76], [3.76, 0.01, 43.06], [1.3, 0.01, 43.15], [5.1, 0.01, 41.51], [1.07, 1.73, 41.28], [3.7, 8.63, 41.15], [3.21, 8.63, 39.12], [4.7, 0.01, 39.37], [2.12, 0.01, 39.21], [0.6, 0.01, 37.45], [1.91, 8.63, 37.45], [4.46, 1.74, 37.45], [3.18, 8.63, 35.65], [4.49, 0.01, 35.65], [1.88, 0.01, 35.65], [0.6, 0.01, 33.86], [1.91, 8.63, 33.86], [4.46, 8.63, 33.86], [3.18, 8.63, 32.06], [4.49, 0.01, 32.06], [1.88, 0.01, 32.06], [0.6, 0.01, 30.26], [1.91, 8.63, 30.26], [4.46, 8.63, 30.26], [3.22, 8.64, 28.57], [4.71, 0.01, 28.32], [2.13, 0.01, 28.48], [5.15, 0.01, 26.18], [1.12, 8.64, 26.37], [3.73, 8.63, 26.52], [2.52, 8.61, 24.86], [3.84, 0.01, 24.6], [1.36, 0.01, 24.51]], "relaxed_positions_A": [[0.0, 0.0, 7.27], [2.59, 2.59, 7.25], [2.6, 2.6, 10.91], [5.17, 0.0, 10.92], [0.0, 0.0, 14.58], [2.59, 2.59, 14.58], [2.58, 2.58, 18.19], [5.16, 10.34, 18.22], [5.16, 0.01, 21.99], [2.59, 2.41, 21.76], [0.0, 5.18, 7.27], [2.59, 7.76, 7.25], [2.6, 7.77, 10.91], [5.17, 5.17, 10.92], [0.0, 5.17, 14.58], [2.59, 7.76, 14.58], [2.58, 7.76, 18.19], [5.16, 5.17, 18.38], [5.15, 5.18, 22.28], [2.59, 7.94, 21.75], [2.43, 5.18, 42.74], [3.73, 3.46, 43.04], [1.27, 3.46, 43.13], [5.07, 3.46, 41.5], [1.04, 5.18, 41.26], [3.67, 1.73, 41.14], [3.18, 1.74, 39.11], [4.67, 3.46, 39.35], [2.09, 3.46, 39.19], [0.57, 3.46, 37.44], [1.88, 1.74, 37.44], [4.43, 5.18, 37.44], [3.15, 1.74, 35.64], [4.46, 3.46, 35.64], [1.84, 3.46, 35.64], [0.57, 3.46, 33.84], [1.88, 1.74, 33.84], [4.43, 1.74, 33.84], [3.15, 1.74, 32.04], [4.46, 3.46, 32.04], [1.84, 3.46, 32.04], [0.57, 3.46, 30.24], [1.88, 1.74, 30.24], [4.43, 1.74, 30.24], [3.2, 1.72, 28.54], [4.71, 3.43, 28.36], [2.13, 3.45, 28.47], [5.17, 3.46, 26.25], [1.14, 1.72, 26.38], [3.75, 1.73, 26.51], [2.52, 1.76, 24.85], [3.84, 3.53, 24.69], [1.34, 3.53, 24.61], [2.43, 8.63, 42.74], [3.73, 6.91, 43.04], [1.27, 6.91, 43.13], [5.07, 6.91, 41.5], [1.04, 8.63, 41.26], [3.67, 5.18, 41.14], [3.18, 5.19, 39.11], [4.67, 6.91, 39.35], [2.09, 6.91, 39.19], [0.57, 6.91, 37.44], [1.88, 5.18, 37.44], [4.43, 8.63, 37.44], [3.15, 5.18, 35.64], [4.46, 6.91, 35.64], [1.84, 6.91, 35.64], [0.57, 6.91, 33.84], [1.88, 5.18, 33.84], [4.43, 5.18, 33.84], [3.15, 5.18, 32.04], [4.46, 6.91, 32.04], [1.84, 6.91, 32.04], [0.57, 6.91, 30.24], [1.88, 5.18, 30.24], [4.43, 5.18, 30.24], [3.18, 5.18, 28.57], [4.71, 6.94, 28.36], [2.13, 6.92, 28.47], [5.17, 6.91, 26.25], [1.16, 5.18, 26.56], [3.8, 5.18, 26.61], [2.52, 5.18, 25.06], [3.84, 6.84, 24.69], [1.34, 6.83, 24.61], [2.43, 1.74, 42.74], [3.73, 0.01, 43.04], [1.27, 0.01, 43.13], [5.07, 0.01, 41.5], [1.04, 1.73, 41.26], [3.67, 8.63, 41.14], [3.18, 8.63, 39.11], [4.67, 0.01, 39.35], [2.09, 0.01, 39.19], [0.57, 0.01, 37.44], [1.88, 8.63, 37.44], [4.43, 1.74, 37.44], [3.15, 8.63, 35.64], [4.46, 0.01, 35.64], [1.84, 0.01, 35.64], [0.57, 0.01, 33.84], [1.88, 8.63, 33.84], [4.43, 8.63, 33.84], [3.15, 8.63, 32.04], [4.46, 0.01, 32.04], [1.84, 0.01, 32.04], [0.57, 0.01, 30.24], [1.88, 8.63, 30.24], [4.43, 8.63, 30.24], [3.2, 8.64, 28.54], [4.71, 0.01, 28.32], [2.12, 0.01, 28.47], [5.16, 0.01, 26.17], [1.14, 8.64, 26.38], [3.75, 8.64, 26.51], [2.52, 8.61, 24.85], [3.84, 0.01, 24.59], [1.35, 0.01, 24.51]], "largest_force_eV_per_A": 0.053}, "run_times": ["structure search with the learned potential PET-MAD and D3 (119 atoms): 558 s on 16 vCPUs (AMD EPYC).", "r²SCAN+rVV10 potentials and edges of a bulk crystal in our DFT code, 2 runs (2 to 3 atoms): 3 to 7 s each on 16 vCPUs (AMD EPYC, Intel Xeon).", "HSE06 band edges of a bulk crystal in our DFT code, 2 runs (2 to 3 atoms): 5 to 8 s each on 16 vCPUs (AMD EPYC, Intel Xeon).", "r²SCAN+rVV10 relaxation of a slab in our DFT code, 3 runs (20 to 119 atoms): 31 to 454 s each on 16 vCPUs (Intel Xeon).", "r²SCAN+rVV10 single point of a slab in our DFT code, 3 runs (20 to 119 atoms): 13 to 172 s each on 16 vCPUs (Intel Xeon)."]}